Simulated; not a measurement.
{"property": "how strain changes a point defect's energies", "host": "SiGe ordered as zinc blende", "formula": "SiGe", "defect": "Y on a site of Si", "symbol": "Y_Si", "method": "Plane-wave PAW DFT, in a supercell of 256 sites with one k-point away from Γ, Gaussian smearing of 0.01 eV and no symmetry, at 0 K and without vibrations, dispersion or spin–orbit coupling. Each charge starts from its own lowest site, structure and spin, which a search of many sites, rebonded shapes and random moves had found in r²SCAN and HSE06, without strain. Other low shapes or spins were tried again here, and any that came lower was taken. HSE06 relaxed the atoms to 0.005 eV/Å without strain, and to 0.01 at each strain of the series. DD-r²SCAN and r²SCAN each moved the atoms again, without strain. Each method has its own lattice and elastic constants, and its cutoff's middle is 390 eV in HSE06, 450 eV in DD-r²SCAN and 450 eV in r²SCAN. DD-r²SCAN is a dielectric-dependent global hybrid on r²SCAN, whose 7.7% of exact exchange is the inverse of r²SCAN's optical permittivity. G₀W₀ gives only the slope of the host's gap, on r²SCAN's orbitals and lattice and among 6×6×6 k-points. Each relaxed cell was searched for lower electronic states, with an open shell's net spin held. A strained one starts from the unstrained structure and magnetic order, so another form may come lower under strain. Dipoles come from the stress less the perfect supercell's, averaged over the defect's own symmetry. Charged formation energies have Kumagai and Oba's correction, with r²SCAN's static permittivity and its slope in the strain. Their dipoles take the band edge's own slope, in place of the program's estimated offset.", "known_error": "Against measurements, and as a share of their mean size, HSE06 missed the volumes of 12 dopants in Si, Ge, GaAs and diamond by 20% on average, the pressure shifts of 16 levels in Si, Ge, GaAs and InP by 19%, and the traceless dipoles of 6 defects in Si and diamond by 26%, with every clear sign right. Most of those levels' shifts are largely the band's own. No other host was checked, and so no oxide or nitride.", "definitions": "Strain and stress are positive in tension. The conventional cell's a lies along x and its b in the plane of x and y, and tensors are listed as xx, yy, zz, yz, xz and xy. The elastic dipole is minus the formation energy's slope in the strain, with the atoms' chemical potentials fixed. The relaxation volume is that energy's slope in the pressure, where 1 Å³ is 6.24 meV/GPa. It's the crystal's change of volume at a fixed number of sites. An atom's listed neighbours are only its nearest, and may leave out bonds that are over about a tenth longer. A charged defect's values depend on where its electrons go, and have the Fermi level tied to the valence band's top unless they name the conduction band. Where a strain splits either edge, dipoles and slopes take its mean, while the series takes the highest valence state and the lowest conduction one. Under biaxial strain the crystal is a film on the named plane with a free face, and under uniaxial stress a bar along the named direction with free sides, both by linear elasticity. Slopes are for the printed orientation under each equivalent plane or direction. The series takes at each sign the one that lowers the energy most, as if the defect could turn. Each charge is oriented and turned by itself, so the difference of two charges' printed slopes needn't be a level's.", "notes": ["At a biaxial strain of -2% in HSE06, the charge 0 may have changed its form, as an atom moved 0.31 Å.", "At a biaxial strain of +2% in HSE06, the charge 0 may have changed its form, as an atom moved 0.33 Å.", "At a uniaxial strain of -1% in HSE06, the charge 0 may have changed its form, as an atom moved 0.32 Å."], "host_crystal": {"space_group": "F-43m", "a_b_c_Å": {"HSE06": [5.551, 5.551, 5.551], "DD-r²SCAN": [5.539, 5.539, 5.539], "r²SCAN": [5.547, 5.547, 5.547]}, "volume_per_atom_Å3": {"HSE06": 21.38, "DD-r²SCAN": 21.24, "r²SCAN": 21.33}, "bulk_modulus_GPa": {"HSE06": 85, "DD-r²SCAN": 87, "r²SCAN": 84}, "elastic_constants_in_HSE06_GPa": {"C11": 150, "C12": 53, "C44": 76}, "band_gap_eV": {"HSE06": 1.1, "DD-r²SCAN": 1.08, "r²SCAN": 0.77}, "gap_under_pressure_meV_per_GPa": {"HSE06": -17.6, "DD-r²SCAN": -16.5, "r²SCAN": -17.5, "G₀W₀": -11.4}, "dipole_to_add_per_unit_charge_for_the_conduction_band_in_HSE06_eV": [-1.5, -1.5, -1.5, 0.0, 0.0, 0.0]}, "states": [{"charge": 1, "net_spin_μB": 0, "structure_in_HSE06": {"point_group_within_0.04_Å": "mm2", "in_words": "One Y has 2 Ge at 2.71 Å and 2 Ge at 2.86 to 2.87 Å, and lies 0.89 Å from a site of Si, which in the perfect crystal has 4 neighbours at a mean 2.40 Å. The host's other largest moves are Ge by 0.69 Å and Ge by 0.69 Å.", "nearest_atoms_Å": ["Y 0.00 0.00 0.00", "Ge 1.84 -1.84 -0.75", "Ge -1.84 1.84 -0.75", "Ge -1.32 -1.32 2.17", "Ge 1.32 1.32 2.17"]}, "Bader_charges_and_volumes_in_HSE06": "Y +1.58 e and 18.1 Å³; the perfect host's Ge -0.29 e and 23.2 Å³; the perfect host's Si +0.29 e and 19.6 Å³", "elastic_dipole_eV": {"HSE06": [9.1, 9.1, 3.1, 0.0, 0.0, -2.6], "DD-r²SCAN": [9.7, 9.7, 3.6, 0.0, 0.0, -2.7], "r²SCAN": [9.5, 9.5, 3.6, 0.0, 0.0, -2.7]}, "relaxation_volume_Å3": {"HSE06": 13.4, "DD-r²SCAN": 14.1, "r²SCAN": 14.3}, "relaxation_volume_with_the_Fermi_level_at_the_conduction_band_Å3": {"HSE06": 10.6, "DD-r²SCAN": 11.4, "r²SCAN": 11.5}, "slopes_of_the_formation_energy": {"meV_per_%_of_biaxial_strain": {"(0 0 1)": {"HSE06": -161, "DD-r²SCAN": -168, "r²SCAN": -164}, "(0 1 0), (1 0 0)": {"HSE06": -57, "DD-r²SCAN": -64, "r²SCAN": -64}}, "meV_per_%_of_strain_under_uniaxial_stress": {"[1 1 0]": {"HSE06": -50, "DD-r²SCAN": -53, "r²SCAN": -52}, "[1 -1 0]": {"HSE06": -105, "DD-r²SCAN": -110, "r²SCAN": -107}, "[1 0 -1], [0 1 1], [0 1 -1], [1 0 1]": {"HSE06": -28, "DD-r²SCAN": -31, "r²SCAN": -31}}}}, {"charge": 0, "net_spin_μB": 1, "structure_in_HSE06": {"point_group_within_0.04_Å": "3m", "in_words": "One Y has 4 Ge at 2.76 to 2.82 Å, and lies 0.61 Å from a site of Si, which in the perfect crystal has 4 neighbours at a mean 2.40 Å. The host's other largest moves are Ge by 1.03 Å. The largest moments, in μB, are 0.36 on Ge and 0.10 on Y.", "nearest_atoms_Å": ["Y 0.00 0.00 0.00", "Ge 1.80 -1.80 -1.06", "Ge -1.06 -1.80 1.80", "Ge 1.80 1.06 1.80", "Ge -1.63 1.63 -1.63"]}, "Bader_charges_and_volumes_in_HSE06": "Y +1.68 e and 18.2 Å³", "elastic_dipole_eV": {"HSE06": [8.8, 8.8, 8.8, 0.3, -0.3, 0.3], "DD-r²SCAN": [9.6, 9.6, 9.6, 0.1, -0.1, 0.1], "r²SCAN": [9.3, 9.3, 9.3, 0.1, -0.1, 0.1]}, "relaxation_volume_Å3": {"HSE06": 16.5, "DD-r²SCAN": 17.8, "r²SCAN": 17.6}, "slopes_of_the_formation_energy": {"meV_per_%_of_biaxial_strain": {"(0 0 1), (0 1 0), (1 0 0)": {"HSE06": -114, "DD-r²SCAN": -125, "r²SCAN": -121}}, "meV_per_%_of_strain_under_uniaxial_stress": {"[1 1 0], [1 0 -1], [0 1 1]": {"HSE06": -57, "DD-r²SCAN": -61, "r²SCAN": -59}, "[1 -1 0], [0 1 -1], [1 0 1]": {"HSE06": -52, "DD-r²SCAN": -60, "r²SCAN": -57}}}}, {"charge": -1, "net_spin_μB": 0, "structure_in_HSE06": {"point_group_within_0.04_Å": "3m", "in_words": "One Y has 4 Ge at 2.80 to 2.93 Å and 3 Si at 3.32 Å, and lies 0.86 Å from a site of Si, which in the perfect crystal has 4 neighbours at a mean 2.40 Å. One Ge lies between the sites, with 3 Si at 2.43 Å and 1 Y at 2.93 Å. A site of Ge, which in the perfect crystal has 4 neighbours at a mean 2.40 Å, is empty, with 1 Y at 1.54 Å and 3 Si at 2.49 Å from its middle.", "nearest_atoms_Å": ["Ge -0.83 0.83 -0.83", "Y 0.86 -0.86 0.86", "Si -1.45 -1.43 -1.45", "Si 1.43 1.46 -1.45", "Si -1.45 1.46 1.43", "Ge 2.74 -2.74 -0.02", "Ge -0.02 -2.74 2.74", "Ge 2.74 0.03 2.74"]}, "Bader_charges_and_volumes_in_HSE06": "Y +1.74 e and 17.6 Å³; Ge -0.35 e and 21.1 Å³", "elastic_dipole_eV": {"HSE06": [6.8, 6.8, 6.8, 1.6, -1.6, 1.6], "DD-r²SCAN": [7.4, 7.4, 7.4, 1.4, -1.4, 1.4], "r²SCAN": [7.0, 7.0, 7.0, 1.4, -1.4, 1.4]}, "relaxation_volume_Å3": {"HSE06": 12.7, "DD-r²SCAN": 13.6, "r²SCAN": 13.3}, "relaxation_volume_with_the_Fermi_level_at_the_conduction_band_Å3": {"HSE06": 15.5, "DD-r²SCAN": 16.2, "r²SCAN": 16.1}, "slopes_of_the_formation_energy": {"meV_per_%_of_biaxial_strain": {"(0 0 1), (0 1 0), (1 0 0)": {"HSE06": -87, "DD-r²SCAN": -95, "r²SCAN": -91}}, "meV_per_%_of_strain_under_uniaxial_stress": {"[1 1 0], [1 0 -1], [0 1 1]": {"HSE06": -59, "DD-r²SCAN": -61, "r²SCAN": -59}, "[1 -1 0], [0 1 -1], [1 0 1]": {"HSE06": -25, "DD-r²SCAN": -31, "r²SCAN": -29}}}}], "levels": [{"transition": "(+1/0)", "above_the_valence_band_eV": {"HSE06": 0.14, "DD-r²SCAN": 0.13, "r²SCAN": 0.05}, "growth_of_its_distance_from_the_valence_band_meV_per_GPa": {"HSE06": 20, "DD-r²SCAN": 23, "r²SCAN": 21}, "growth_of_its_distance_from_the_conduction_band_meV_per_GPa": {"HSE06": -37, "DD-r²SCAN": -40, "r²SCAN": -39}}, {"transition": "(0/-1)", "above_the_valence_band_eV": {"HSE06": 0.33, "DD-r²SCAN": 0.39, "r²SCAN": 0.23}, "growth_of_its_distance_from_the_valence_band_meV_per_GPa": {"HSE06": -24, "DD-r²SCAN": -26, "r²SCAN": -27}, "growth_of_its_distance_from_the_conduction_band_meV_per_GPa": {"HSE06": 6, "DD-r²SCAN": 10, "r²SCAN": 9}}], "agreement_of_the_methods": "Each of the defect's volumes and slopes has 3 methods. Of the 20 that aren't close to zero, they agree on every sign, and their range is a median 7% of the largest size. They agree on the order of the charges' volumes.", "series_in_HSE06": {"hydrostatic_pressure": {"volume_change_%": [-1.5, 0.0, 1.5], "pressure_GPa": [1.32, 0.0, -1.23], "band_gap_eV": [1.074, 1.096, 1.118], "charge_+1": {"change_in_formation_energy_meV": [104, 0, -108], "the_same_at_the_conduction_band_meV": [82, 0, -86], "mean_distance_from_Y_to_its_4_nearest_Ge_Å": [2.776, 2.786, 2.796]}, "charge_0": {"change_in_formation_energy_meV": [129, 0, -135], "mean_distance_from_Y_to_its_4_nearest_Ge_Å": [2.77, 2.777, 2.782]}, "charge_-1": {"change_in_formation_energy_meV": [100, 0, -104], "mean_distance_from_Y_to_its_4_nearest_Ge_Å": [2.824, 2.835, 2.847]}, "(+1/0)_above_the_valence_band_eV": [0.161, 0.137, 0.11], "(0/-1)_above_the_valence_band_eV": [0.303, 0.332, 0.363]}, "biaxial_strain_on_(0 0 1)_unless_another_is_named": {"strain_%": [-2.0, -1.0, 0.0, 1.0, 2.0], "stress_GPa": [-3.53, -1.71, 0.0, 1.6, 3.09], "volume_change_per_unit_strain": 1.29, "band_gap_eV": [0.855, 0.977, 1.096, 0.923, 0.755], "rise_of_the_valence_top_beyond_its_mean_slope_meV": [99, 47, 0, 88, 174], "what_spin–orbit_coupling_would_add_to_that_rise_meV": [1, 0, 0, -29, -40], "charge_+1": {"plane": ["(0 1 0)", "(0 1 0)", null, "(0 0 1)", "(0 0 1)"], "change_in_formation_energy_meV": [157, 91, 0, -82, -183], "the_same_at_the_conduction_band_meV": [-84, -28, 0, -255, -524], "mean_distance_from_Y_to_its_4_nearest_Ge_Å": [2.768, 2.777, 2.786, 2.794, 2.802]}, "charge_0": {"change_in_formation_energy_meV": [141, 87, 0, -140, -307], "mean_distance_from_Y_to_its_4_nearest_Ge_Å": [2.766, 2.773, 2.777, 2.787, 2.795]}, "charge_-1": {"change_in_formation_energy_meV": [20, 26, 0, -190, -403], "mean_distance_from_Y_to_its_4_nearest_Ge_Å": [2.815, 2.825, 2.835, 2.846, 2.856]}, "(+1/0)_above_the_valence_band_eV": [0.121, 0.133, 0.137, 0.078, 0.012], "(0/-1)_above_the_valence_band_eV": [0.21, 0.27, 0.332, 0.282, 0.236]}, "uniaxial_stress_along_[1 1 0]_unless_another_is_named": {"strain_%": [-1.0, 0.0, 1.0], "stress_GPa": [-1.62, 0.0, 1.55], "volume_change_per_unit_strain": 0.62, "band_gap_eV": [0.991, 1.096, 1.006], "rise_of_the_valence_top_beyond_its_mean_slope_meV": [71, 0, 42], "what_spin–orbit_coupling_would_add_to_that_rise_meV": [-24, 0, -8], "charge_+1": {"direction": ["[1 0 -1]", null, "[1 -1 0]"], "change_in_formation_energy_meV": [91, 0, -68], "the_same_at_the_conduction_band_meV": [-14, 0, -158], "mean_distance_from_Y_to_its_4_nearest_Ge_Å": [2.781, 2.786, 2.79]}, "charge_0": {"direction": ["[1 -1 0]", null, "[1 1 0]"], "change_in_formation_energy_meV": [22, 0, -70], "mean_distance_from_Y_to_its_4_nearest_Ge_Å": [2.777, 2.777, 2.782]}, "charge_-1": {"direction": ["[1 -1 0]", null, "[1 1 0]"], "change_in_formation_energy_meV": [-56, 0, -110], "mean_distance_from_Y_to_its_4_nearest_Ge_Å": [2.831, 2.835, 2.841]}, "(+1/0)_above_the_valence_band_eV": [0.067, 0.137, 0.135], "(0/-1)_above_the_valence_band_eV": [0.254, 0.332, 0.291]}}, "run_times": ["HSE06 relaxation and search for lower states of the perfect supercell, in the DFT code (256 atoms): 55 s on one H200.", "HSE06 relaxation and search for lower states, in the DFT code, 3 runs (256 atoms): 62 to 105 s each on one H200.", "HSE06 relaxations and searches for lower states under strain of the perfect supercell, in the DFT code, 5 runs (256 atoms): 92 to 180 s each on one H200.", "HSE06 relaxations and searches for lower states under strain of the perfect supercell, in the DFT code (256 atoms): 205 s on one H100.", "HSE06 relaxations and searches for lower states under strain, in the DFT code, 3 runs (256 atoms): 435 to 844 s each on one H200.", "r²SCAN relaxation and search for lower states of the perfect supercell, in the DFT code (256 atoms): 131 s on 32 vCPUs (AMD EPYC).", "r²SCAN relaxation, in the DFT code, 4 runs (256 atoms): 146 to 625 s each on 16 vCPUs (AMD EPYC, Intel Xeon).", "DD-r²SCAN relaxation and search for lower states of the perfect supercell, in the DFT code (256 atoms): 74 s on one H200.", "DD-r²SCAN relaxation and search for lower states, in the DFT code, 3 runs (256 atoms): 77 to 102 s each on one H200.", "r²SCAN relaxation and search for lower states, in the DFT code, 3 runs (256 atoms): 341 to 691 s each on 32 vCPUs (AMD EPYC, Intel Xeon)."]}